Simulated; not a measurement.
{"material": "I-42m Cu₂HgGeS₄(001) on P-3m1 BaMg₂As₂(0001)", "family": "junctions of semiconductors and insulators", "design": {"substrate": "BaMg2As2", "film": "Cu2HgGeS4", "fit": 1}, "method": "One abrupt interface between two stoichiometric slabs in vacuum, at 0 K, with the film strained to the substrate. Indices are on the axes of each space group's standard setting. Each crystal was relaxed beforehand in r²SCAN+rVV10 in VASP. The learned potential PET-MAD ranked its faces and endings, and with D3 chose the arrangement, and but for magnetic metals and some other magnets set the film's thinning and inner displacements and each slab's far face, which DFT holds as they are. r²SCAN+rVV10 in our DFT code (PAW, 480 eV, dipole correction) relaxed up to 6 Å on each side of the interface, and the same atoms of each slab alone, for up to three pairs of endings. The values are those of the pair with the highest work of separation less the cost of its two cuts, which is the potential's less what the bare slabs gain in DFT. Band edges are those of the unstrained bulk crystals in HSE06, plus any spin–orbit shift, lined up by the atoms' potentials in each slab's middle, and followed to the interface along any field there. The spin–orbit shifts of Cu₂HgGeS₄ are HSE06's own, on that build. They're how far the whole zone's edges move, against the mean potential, when the coupling is turned on. The spin–orbit shifts of BaMg₂As₂ are from r²SCAN in VASP. A bare slab's levels follow its field only until a band edge reaches the Fermi level, but the dipole follows it all the way, as the joined cell's levels do.", "check_against_measurements": {"summary": "The valence offsets were compared with published measurements on 103 pairs, whatever face was measured, and the conduction offsets on 40, many of them derived from measured gaps. They were 0.91 and 0.93 eV off (root mean square). Half of the valence offsets were within 0.38 eV, but 19 missed by over 1 eV, and the worst by 3.9 eV. Sorted afterwards, those with a face that is said to be made neutral by a partly filled plane, or with a warning of a field, did no better than predicting no change, and those with a gap of over 6 eV were about 1.2 eV off. The work and the dipole are unchecked. About a fifth of the library was added after this comparison: most of its magnets, ordered alloys and semimetals, every crystal of over 24 atoms, and those with Pr, Nd or a noble gas.", "properties": {"valence offset": {"bar": "missed, with a mean error in a change of 0.92 eV, against a bar of 0.35 and 1.76 for predicting no change", "least_change_taken_as_resolved": "0.95 eV"}, "conduction offset": {"bar": "missed, with a mean error in a change of 0.70 eV, against a bar of 0.35 and 1.42 for predicting no change", "least_change_taken_as_resolved": "0.95 eV"}}}, "known_limit": "Our DFT code often warns that a k-mesh, which is shifted off Γ, lacks the crystal's symmetry. For 107 bulk crystals with that warning, the HSE06 gaps were within 0.1 eV of VASP's. Its effect on the slabs is untested.", "warnings": ["Nothing tests how far the two crystals would react in time, or whether this interface could be grown. Other faces, endings or oxygen contents can give very different values."], "caution": "Some of these results are doubtful; see the notes after them.", "substrate": {"formula": "BaMg2As2", "space_group": "P-3m1", "lattice_lengths_A": [4.468, 4.468, 7.729], "face": "(0001)", "cells_in_the_ending": 1, "outer_planes_before_relaxing": "Mg, As at 0.8 Å, Ba at 2.9 Å", "on_the_relaxed_bare_face": "each element's outermost atom lies at a depth of 0.0 Å for Mg, 0.6 Å for As and 2.8 Å for Ba", "hse06_gap_eV": 1.57, "r2scan_rvv10_gap_without_spin_orbit_coupling_eV": 1.4, "spin_orbit_coupling_included": true, "bare_ionisation_energy_eV": 4.26, "bare_electron_affinity_eV": 2.68}, "film": {"formula": "Cu2HgGeS4", "space_group": "I-42m", "lattice_lengths_A": [5.491, 5.491, 10.44], "face": "(001)", "cells_in_the_ending": 1, "outer_planes_before_relaxing": "Cu, S₂ at 1.2 Å, HgGe at 2.6 Å (the cut goes through a plane of Cu₂, and leaves it partly filled, with Cu)", "on_the_relaxed_bare_face": "each element's outermost atom lies at a depth of 0.0 Å for Cu, 0.1 Å for S, 1.4 Å for Hg and 1.7 Å for Ge", "note": "The lattice lengths are the unstrained crystal's, and the bare levels the strained film's.", "hse06_gap_eV": 1.1, "r2scan_rvv10_gap_without_spin_orbit_coupling_eV": 0.31, "spin_orbit_coupling_included": true, "bare_ionisation_energy_eV": null, "bare_electron_affinity_eV": null}, "fit": "3 cells of Cu₂HgGeS₄(001) on 5 of BaMg₂As₂(0001), with [1-10] along [1-100], in 86.4 Å² and 195 atoms; the film is strained by −0.3% and −4.1% in the plane and +3.2% along its normal", "values": {"valence_offset_eV": -0.52, "conduction_offset_eV": -0.99, "work_of_separation_J_per_m2": 0.84, "shortest_distance_across_A": 2.35, "interface_dipole_eV": 0.65, "alignment": "staggered (type II), with the lower conduction edge in Cu₂HgGeS₄ and the higher valence edge in BaMg₂As₂"}, "standard_errors": {}, "definitions": {"valence_offset_eV": "The film's valence edge less the substrate's.", "conduction_offset_eV": "The film's conduction edge less the substrate's.", "work_of_separation_J_per_m2": "The energy to part the interface into two relaxed slabs, with the film still strained.", "shortest_distance_across_A": "The shortest distance between an atom of the substrate and one of the film.", "interface_dipole_eV": "How far joining raises the film's levels against the substrate's, from where a common vacuum level puts them."}, "search": ["the learned potential PET-MAD, with D3's dispersion, relaxed 32 placings, and has a work of separation of 0.89 J/m² for this one", "BaMg₂As₂ ends, before relaxing and in one cell of its face, in Mg, As at 0.8 Å, Ba at 2.9 Å", "Cu₂HgGeS₄ ends, before relaxing and in one cell of its face, in Cu, S₂ at 1.2 Å, HgGe at 2.6 Å (the cut goes through a plane of Cu₂, and leaves it partly filled, with Cu)"], "other_endings": [], "bonding": "shortest distance across 2.35 Å (Cu–As, the film's atom first); contacts within 1.17 times their covalent radii and 0.7 Å of both atoms' shortest: Cu–As 3.5 per nm² at 2.35–2.40 Å, S–Mg 4.6 per nm² at 2.57–2.80 Å, Cu–Mg 5.8 per nm² at 2.57–2.91 Å", "structure": {"cell_A": [[0.0, 7.739, 0.0], [-11.17, -3.869, 0.0], [0.0, 0.0, 61.44]], "symbols": "Mg As Ba As Mg Mg As Ba As Mg Mg As Ba As Mg Mg As Ba As Mg Mg As Ba As Mg Mg As Ba As Mg Mg As Ba As Mg Mg As Ba As Mg Mg As Ba As Mg Mg As Ba As Mg Mg As Ba As Mg Mg As Ba As Mg Mg As Ba As Mg Mg As Ba As Mg Mg As Ba As Mg Cu S S Hg Ge S S Cu Cu S S Hg Ge S S Cu Cu S S Hg Ge S S Cu Cu S S Hg Ge S S Cu Cu S S Hg Ge S S Cu Cu S S Hg Ge S S Cu Cu S S Hg Ge S S Cu Cu S S Hg Ge S S Cu Cu S S Hg Ge S S Cu Cu S S Hg Ge S S Cu Cu S S Hg Ge S S Cu Cu S S Hg Ge S S Cu Cu S S Hg Ge S S Cu Cu S S Hg Ge S S Cu Cu S S Hg Ge S S Cu", "substrate_atoms": 75, "positions_from_the_learned_potential_A": [[-6.71, 1.29, 6.71], [-8.94, 2.58, 7.29], [-8.93, 0.0, 9.48], [-6.7, 1.29, 11.59], [-8.94, 2.58, 12.39], [-6.7, 1.29, 14.29], [-8.94, 2.58, 15.08], [-8.94, -0.0, 17.2], [-6.7, 1.29, 19.32], [-8.94, 2.58, 20.12], [-6.7, 1.29, 22.01], [-8.94, 2.58, 22.81], [-8.97, -0.01, 24.93], [-6.61, 1.21, 27.02], [-8.85, 2.27, 27.89], [-2.24, 1.29, 6.71], [-4.47, 2.58, 7.29], [-4.47, 0.0, 9.48], [-2.23, 1.29, 11.59], [-4.47, 2.58, 12.39], [-2.23, 1.29, 14.29], [-4.47, 2.58, 15.08], [-4.47, -0.0, 17.2], [-2.23, 1.29, 19.32], [-4.47, 2.58, 20.12], [-2.23, 1.29, 22.01], [-4.47, 2.58, 22.81], [-4.41, 0.03, 24.9], [-2.29, 1.39, 27.13], [-4.59, 2.78, 27.72], [-4.47, 5.16, 6.71], [-6.71, -1.29, 7.29], [-6.7, 3.87, 9.48], [-4.47, 5.16, 11.59], [-6.7, -1.29, 12.39], [-4.47, 5.16, 14.29], [-6.7, -1.29, 15.08], [-6.7, 3.87, 17.2], [-4.47, 5.16, 19.32], [-6.7, -1.29, 20.12], [-4.47, 5.16, 22.01], [-6.7, -1.29, 22.81], [-6.71, 3.84, 24.88], [-4.45, 5.19, 26.77], [-6.65, -1.48, 27.62], [-8.94, -2.58, 6.71], [-0.0, 2.58, 7.29], [-11.17, -3.86, 9.48], [-8.94, -2.58, 11.59], [0.0, 2.58, 12.39], [-8.94, -2.58, 14.29], [0.0, 2.58, 15.08], [0.0, 0.0, 17.2], [-8.94, -2.58, 19.32], [0.0, 2.58, 20.12], [-8.94, -2.58, 22.01], [0.0, 2.58, 22.81], [-0.04, 0.0, 25.02], [-8.95, -2.64, 27.14], [-11.11, -1.16, 27.85], [-0.0, 5.16, 6.71], [-2.24, 6.45, 7.29], [-2.23, 3.87, 9.48], [0.0, 5.16, 11.59], [-2.23, 6.45, 12.39], [0.0, 5.16, 14.29], [-2.23, 6.45, 15.08], [-2.23, 3.87, 17.2], [0.0, 5.16, 19.32], [-2.23, 6.45, 20.12], [0.0, 5.16, 22.01], [-2.23, 6.45, 22.81], [-2.2, 3.9, 24.96], [-0.03, 5.21, 27.09], [-2.35, 6.58, 28.02], [-9.91, 3.32, 54.73], [-9.7, 1.21, 54.58], [-6.38, 1.55, 54.58], [-8.04, -2.5, 53.1], [-8.04, 1.37, 53.09], [-8.03, -0.37, 51.66], [-8.05, 3.12, 51.66], [-9.9, -0.56, 50.39], [-6.18, -0.57, 50.37], [-6.02, 1.37, 49.19], [-10.07, 1.37, 49.19], [-8.04, 1.37, 47.66], [-8.04, -2.5, 47.73], [-8.04, 3.51, 46.29], [-8.05, -0.76, 46.29], [-6.19, -0.56, 45.0], [-9.91, -0.56, 44.99], [-9.74, 1.37, 43.8], [-6.34, 1.37, 43.8], [-8.04, -2.5, 42.28], [-8.04, 1.37, 42.34], [-8.04, -0.36, 40.9], [-8.05, 3.11, 40.9], [-9.91, -0.56, 39.61], [-6.18, -0.56, 39.6], [-6.02, 1.37, 38.41], [-10.07, 1.37, 38.41], [-8.04, 1.37, 36.89], [-8.04, -2.5, 36.95], [-8.04, 3.51, 35.51], [-8.05, -0.76, 35.52], [-6.18, -0.6, 34.22], [-9.91, -0.6, 34.23], [-9.75, 1.35, 33.1], [-6.34, 1.39, 33.08], [-8.11, -2.31, 31.43], [-8.05, 1.46, 31.65], [-8.07, -0.19, 30.13], [-8.0, 3.17, 30.19], [-6.03, 0.43, 29.21], [-6.19, -0.55, 54.73], [-5.98, 5.08, 54.58], [-2.66, 5.42, 54.58], [-4.32, 1.37, 53.1], [-4.32, 5.24, 53.09], [-4.31, 3.5, 51.66], [-4.33, -0.75, 51.66], [-6.18, 3.31, 50.39], [-2.46, 3.3, 50.37], [-2.3, 5.24, 49.19], [-6.34, 5.24, 49.19], [-4.32, 5.24, 47.66], [-4.32, 1.37, 47.73], [-4.32, -0.36, 46.29], [-4.33, 3.11, 46.29], [-2.46, 3.31, 45.0], [-6.18, 3.3, 44.99], [-6.02, 5.24, 43.8], [-2.62, 5.24, 43.8], [-4.32, 1.37, 42.28], [-4.32, 5.24, 42.34], [-4.32, 3.51, 40.9], [-4.33, -0.76, 40.9], [-6.19, 3.31, 39.61], [-2.46, 3.3, 39.6], [-2.3, 5.24, 38.41], [-6.34, 5.24, 38.41], [-4.32, 5.24, 36.89], [-4.32, 1.37, 36.95], [-4.32, -0.36, 35.51], [-4.33, 3.11, 35.52], [-2.47, 3.35, 34.22], [-6.18, 3.36, 34.21], [-6.04, 5.25, 32.95], [-2.62, 5.24, 32.96], [-4.33, 1.16, 31.56], [-4.33, 5.2, 31.5], [-4.27, 3.35, 30.2], [-4.24, -0.82, 29.99], [-2.36, 2.66, 29.14], [-2.46, 3.32, 54.73], [-2.26, 1.21, 54.58], [-10.11, -2.32, 54.58], [-0.6, 5.24, 53.1], [-0.6, 1.37, 53.09], [-0.59, 7.37, 51.66], [-0.6, 3.12, 51.66], [-2.45, -0.56, 50.39], [-9.9, 3.3, 50.37], [-9.74, -2.5, 49.19], [-2.62, 1.37, 49.19], [-0.59, 1.37, 47.66], [-0.6, 5.24, 47.73], [-0.6, 3.51, 46.29], [-0.6, 6.97, 46.29], [-9.91, 3.31, 45.0], [-2.46, -0.56, 44.99], [-2.3, 1.37, 43.8], [-10.07, -2.5, 43.8], [-0.59, 5.24, 42.28], [-0.6, 1.37, 42.34], [-0.6, 7.38, 40.9], [-0.6, 3.11, 40.9], [-2.46, -0.56, 39.61], [-9.91, 3.3, 39.6], [-9.74, -2.5, 38.41], [-2.62, 1.37, 38.41], [-0.59, 1.37, 36.89], [-0.6, 5.24, 36.95], [-0.6, 3.51, 35.51], [-0.6, 6.97, 35.52], [-9.91, 3.29, 34.25], [-2.47, -0.62, 34.22], [-2.32, 1.37, 33.1], [-10.05, -2.53, 33.06], [-0.52, 5.41, 31.49], [-0.62, 1.38, 31.67], [-0.6, 7.49, 30.11], [-0.47, 3.14, 30.31], [-9.83, 4.31, 29.15]], "relaxed_positions_A": [[-6.71, 1.29, 6.71], [-8.94, 2.58, 7.29], [-8.93, 0.0, 9.48], [-6.7, 1.29, 11.59], [-8.94, 2.58, 12.39], [-6.7, 1.29, 14.29], [-8.94, 2.58, 15.08], [-8.94, 0.0, 17.2], [-6.7, 1.29, 19.32], [-8.94, 2.58, 20.12], [-6.7, 1.29, 22.01], [-8.94, 2.58, 22.81], [-8.97, -0.01, 24.91], [-6.61, 1.2, 27.05], [-8.86, 2.28, 27.88], [-2.24, 1.29, 6.71], [-4.47, 2.58, 7.29], [-4.47, 0.0, 9.48], [-2.23, 1.29, 11.59], [-4.47, 2.58, 12.39], [-2.23, 1.29, 14.29], [-4.47, 2.58, 15.08], [-4.47, 0.0, 17.2], [-2.23, 1.29, 19.32], [-4.47, 2.58, 20.12], [-2.23, 1.29, 22.01], [-4.47, 2.58, 22.81], [-4.42, 0.02, 24.88], [-2.29, 1.4, 27.15], [-4.59, 2.76, 27.69], [-4.47, 5.16, 6.71], [-6.71, -1.29, 7.29], [-6.7, 3.87, 9.48], [-4.47, 5.16, 11.59], [-6.7, -1.29, 12.39], [-4.47, 5.16, 14.29], [-6.7, -1.29, 15.08], [-6.7, 3.87, 17.2], [-4.47, 5.16, 19.32], [-6.7, -1.29, 20.12], [-4.47, 5.16, 22.01], [-6.7, -1.29, 22.81], [-6.71, 3.84, 24.86], [-4.45, 5.19, 26.78], [-6.64, -1.5, 27.63], [-8.94, -2.58, 6.71], [-0.0, 2.58, 7.29], [-11.17, -3.86, 9.48], [-8.94, -2.58, 11.59], [0.0, 2.58, 12.39], [-8.94, -2.58, 14.29], [0.0, 2.58, 15.08], [0.0, 0.0, 17.2], [-8.94, -2.58, 19.32], [0.0, 2.58, 20.12], [-8.94, -2.58, 22.01], [0.0, 2.58, 22.81], [-0.04, -0.0, 25.0], [-8.95, -2.65, 27.15], [-11.12, -1.2, 27.84], [-0.0, 5.16, 6.71], [-2.24, 6.45, 7.29], [-2.23, 3.87, 9.48], [0.0, 5.16, 11.59], [-2.23, 6.45, 12.39], [0.0, 5.16, 14.29], [-2.23, 6.45, 15.08], [-2.23, 3.87, 17.2], [0.0, 5.16, 19.32], [-2.23, 6.45, 20.12], [0.0, 5.16, 22.01], [-2.23, 6.45, 22.81], [-2.2, 3.9, 24.94], [-0.04, 5.21, 27.11], [-2.35, 6.55, 27.98], [-9.91, 3.32, 54.76], [-9.7, 1.21, 54.61], [-6.38, 1.55, 54.61], [-8.04, -2.5, 53.13], [-8.04, 1.37, 53.12], [-8.03, -0.38, 51.69], [-8.05, 3.12, 51.69], [-9.9, -0.57, 50.42], [-6.18, -0.57, 50.4], [-6.02, 1.37, 49.22], [-10.07, 1.37, 49.22], [-8.04, 1.37, 47.69], [-8.04, -2.5, 47.76], [-8.04, 3.51, 46.32], [-8.05, -0.77, 46.32], [-6.19, -0.56, 45.03], [-9.91, -0.57, 45.02], [-9.74, 1.37, 43.83], [-6.34, 1.37, 43.83], [-8.04, -2.5, 42.3], [-8.04, 1.37, 42.37], [-8.04, -0.36, 40.93], [-8.05, 3.1, 40.93], [-9.91, -0.56, 39.64], [-6.18, -0.57, 39.63], [-6.02, 1.37, 38.44], [-10.07, 1.37, 38.44], [-8.04, 1.37, 36.92], [-8.04, -2.5, 36.98], [-8.04, 3.51, 35.54], [-8.05, -0.77, 35.54], [-6.19, -0.59, 34.24], [-9.91, -0.59, 34.25], [-9.75, 1.36, 33.11], [-6.32, 1.38, 33.09], [-8.11, -2.34, 31.43], [-8.05, 1.45, 31.68], [-8.09, -0.2, 30.17], [-8.0, 3.14, 30.21], [-6.05, 0.42, 29.25], [-6.18, -0.55, 54.76], [-5.98, 5.08, 54.61], [-2.66, 5.42, 54.61], [-4.32, 1.36, 53.13], [-4.32, 5.24, 53.12], [-4.31, 3.49, 51.69], [-4.33, -0.75, 51.69], [-6.18, 3.3, 50.42], [-2.46, 3.3, 50.4], [-2.3, 5.24, 49.22], [-6.34, 5.23, 49.22], [-4.32, 5.24, 47.69], [-4.32, 1.37, 47.76], [-4.32, -0.36, 46.32], [-4.32, 3.1, 46.32], [-2.46, 3.3, 45.03], [-6.18, 3.3, 45.02], [-6.02, 5.24, 43.83], [-2.62, 5.23, 43.83], [-4.32, 1.37, 42.3], [-4.32, 5.24, 42.37], [-4.32, 3.51, 40.93], [-4.32, -0.77, 40.93], [-6.19, 3.3, 39.64], [-2.46, 3.3, 39.63], [-2.3, 5.24, 38.44], [-6.34, 5.23, 38.44], [-4.32, 5.24, 36.92], [-4.32, 1.37, 36.98], [-4.32, -0.36, 35.54], [-4.32, 3.1, 35.54], [-2.46, 3.34, 34.23], [-6.18, 3.35, 34.23], [-6.05, 5.25, 32.98], [-2.6, 5.24, 32.98], [-4.31, 1.19, 31.53], [-4.33, 5.21, 31.53], [-4.29, 3.38, 30.2], [-4.26, -0.83, 30.0], [-2.39, 2.65, 29.2], [-2.46, 3.32, 54.76], [-2.26, 1.21, 54.61], [-10.1, -2.32, 54.61], [-0.6, 5.23, 53.13], [-0.59, 1.37, 53.12], [-0.59, 7.36, 51.69], [-0.6, 3.12, 51.69], [-2.45, -0.57, 50.42], [-9.9, 3.3, 50.4], [-9.74, -2.5, 49.22], [-2.62, 1.37, 49.22], [-0.59, 1.37, 47.69], [-0.6, 5.24, 47.76], [-0.6, 3.51, 46.32], [-0.6, 6.97, 46.32], [-9.91, 3.3, 45.03], [-2.46, -0.57, 45.02], [-2.3, 1.37, 43.83], [-10.07, -2.5, 43.83], [-0.59, 5.24, 42.3], [-0.6, 1.37, 42.37], [-0.6, 7.38, 40.93], [-0.6, 3.1, 40.93], [-2.46, -0.56, 39.64], [-9.91, 3.3, 39.63], [-9.74, -2.5, 38.44], [-2.62, 1.37, 38.44], [-0.59, 1.37, 36.92], [-0.6, 5.24, 36.98], [-0.6, 3.51, 35.54], [-0.6, 6.97, 35.54], [-9.91, 3.29, 34.27], [-2.46, -0.62, 34.24], [-2.33, 1.36, 33.11], [-10.05, -2.53, 33.09], [-0.52, 5.4, 31.47], [-0.61, 1.37, 31.69], [-0.58, 7.49, 30.13], [-0.47, 3.13, 30.31], [-9.82, 4.32, 29.2]], "largest_force_eV_per_A": 0.05}, "notes_on_the_results": {"warnings": ["The slab of Cu₂HgGeS₄ carries a field, by which its levels are put 0.13 eV lower at the interface than in its middle. The values are less sure for that.", "Cu₂HgGeS₄'s bare levels, and so the dipole, are those of its partly filled plane, and may be far from a real surface's. So may the line-up, where the crystals hardly bond.", "The comparison with measurements had no search of the whole zone, and took every spin–orbit shift from r²SCAN, so it doesn't test how the edges of Cu₂HgGeS₄ are found here."], "why_null": "Values of bare_ionisation_energy_eV and bare_electron_affinity_eV that aren't known to be sound are left out."}, "run_times": ["structure search with the learned potential PET-MAD and D3 (195 atoms): 212 s on 16 vCPUs (AMD EPYC).", "r²SCAN+rVV10 potentials and edges of a bulk crystal in our DFT code, 2 runs (5 to 8 atoms): 4 to 6 s each on 16 vCPUs (AMD EPYC).", "HSE06 band edges of a bulk crystal in our DFT code, 2 runs (5 to 8 atoms): 6 to 14 s each on 16 vCPUs (AMD EPYC).", "r²SCAN+rVV10 relaxation of a slab in our DFT code, 3 runs (75 to 195 atoms): 64 to 548 s each on 16 vCPUs (Intel Xeon).", "r²SCAN+rVV10 single point of a slab in our DFT code, 3 runs (75 to 195 atoms): 104 to 713 s each on 16 vCPUs (Intel Xeon).", "HSE06 band edges of BaMg₂As₂, at listed points and over the zone, in our DFT code (5 atoms): 15 s on 16 vCPUs (Intel Xeon).", "HSE06 band edges of Cu₂HgGeS₄, at listed points and over the zone, in our DFT code (8 atoms): 17 s on 16 vCPUs (AMD EPYC).", "HSE06 band edges of Cu₂HgGeS₄ over the zone, without and with spin–orbit coupling, each started from r²SCAN, in our DFT code (8 atoms): 95 s on 16 vCPUs (Intel Xeon)."]}